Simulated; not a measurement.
{"film": "amorphous In–Ga–Zn oxide (In:Ga:Zn = 2:1:1)", "defect": "one H in an oxygen vacancy", "series": "Single H atoms in oxygen vacancies in amorphous In–Ga–Zn oxide (In:Ga:Zn = 2:1:1), from site to site", "method": "Plane-wave PAW DFT in our DFT code, at the one k-point (¼, ¼, ¼) and at the film's own fixed lattice. r²SCAN found the structures, with the middle of a smooth cutoff at 330 eV in the searches and then at 540 eV. HSE06, DD-PBE0 and HISS are single points at those structures, at 510 eV. DD-PBE0 has 1/ε∞ = 0.267 of exact exchange, by the film's calculated ε∞, and HISS is a double range-separated hybrid. An even number of electrons was relaxed without spin, and then tested for a lower magnetic state in r²SCAN, but in the hybrids only at saddles with a narrow gap. \"HSE06, relaxed\" is no single point, but has each structure converged again in HSE06. At each charge DFT relaxed starting structures about the site, and for a full shell that stayed there a learned potential proposed more. The lowest form at the site was taken, which needn't be the lowest in the cell. Where hops were searched, it then settled, step by step, into any lower minimum that it reaches with its electrons kept, either over less than 0.2 eV or, if that minimum is no hop away, by a way no higher than its lowest hop. Values are for the settled form unless they say otherwise. Only forms with the H on metal were searched, and a hydroxyl beside trapped electrons may lie lower. Further electrons count as the defect's if a metal within 4.2 Å of the H has a good share of them, so their trap may be a new bond beside it. Some starts at −1 moved metals or an O by 1 to 3 Å to make room for one, and how fast such a form arises is unknown. The learned potential followed up only the first round of those starts, and only where that gave a new or lower form. A hop moves an O or H by over 1.5 Å to another site, or changes what an H is bonded to. It keeps any trapped electrons at every minimum and saddle on its way, and in r²SCAN has a barrier back of at least 0.15 eV. Its barrier is r²SCAN's highest saddle over the start, with no zero-point energy or correction for images. Where it has several, those within 0.1 eV of that one were tested too, and some lower ones, as where its prefactor is large. Its rate adds the waiting time over any of them that lengthens the wait by a quarter or more in some method. An untested one may still be the slowest. A rate is along that one way, and counts no time in any minimum but the start. A hop's end may fall further. A single hop may be undone, so these aren't the activation energies of diffusion. Climbing-image nudged elastic bands (NEBs) ran towards the likeliest neighbouring minima. A saddle was sought at each hump, and any that converged was relaxed down both sides, until saddles, or NEBs with no hump, joined the two ends, or a few rounds had run. The lowest hops found are given, with each sort of end in turn. Rates are from harmonic transition-state theory with quantum modes and no thermal expansion, times Skodje and Truhlar's tunnelling factor for a parabolic barrier. A prefactor is one saddle's rate divided by exp(−barrier/kT), so it includes the zero-point energy, which the barrier leaves out. Every method's rate has r²SCAN's prefactor, in which any other mode within 15 cm⁻¹ of zero counts as 15. The modes are the whole cell's, at the lower cutoff. Structures and charges are r²SCAN's. In, Ga and Zn count as bonded to O within 2.65, 2.35 and 2.5 Å, and to H within 2.45, 2.2 and 2.25. A bond to O is broken or made if it passes that by 0.15 Å on both sides. Coordinates are in Å from the O, the vacant site, the H or the middle of two H.", "film's_making": "The film is modelled by 8 cubic, periodic and stoichiometric cells of 171 atoms, with no surface and no hydrogen of their own. A learned potential cooled each from a melt, at 10 K/ps from 1,900 to 700 K, at no pressure. r²SCAN relaxed the cells to zero pressure, though a cube keeps a shear stress of about 1 GPa, and aged them: it put a vacancy (neutral, and +2) or a proton at each O, or a hydride beside each metal atom, relaxed, undid that and relaxed again, and kept any form that was over 0.04 eV lower with no O–O or metal–metal bond. A wider search can still find lower ones. A sputtered or ALD film isn't made so, and its structure may differ.", "known_errors": "At 34 sites r²SCAN's search was repeated with twice the effort and another seed. Of their 50 lowest barriers, 37 stayed within 0.05 eV. The rest moved by a median of 24%, and three several-fold, mostly as the defect began in another form. At the full cutoff and with opposite finite differences, 12 hops' r²SCAN prefactors moved by 0.08 of a decade (root mean square; 20%), but the harmonic approximation itself wasn't tested. Converged again in cells eight times as large, in r²SCAN at the lower cutoff, 61 barriers moved by 0.10 eV (root mean square; 12% of their mean), and most where the defect rearranges the film widely. Nine more had saddles whose filled level lay over r²SCAN's conduction edge or within 0.3 eV of it, and at least four of those ionised. Even with their electrons kept at the defect, the nine fell by 25% on average (17% in HSE06 at those structures), and two by over 75%. At the same structures, 31 r²SCAN barriers differed in VASP by 0.05 eV (root mean square; 6%). Against the RPA at the same structures, 36 barriers of defects with H were on average 12% lower in r²SCAN, and 7 to 8% in HSE06 and DD-PBE0, while HISS's scattered by 12%. For 24 of bare vacancies, the root mean square difference was 5% in HSE06 and DD-PBE0, 10% in r²SCAN and 14% in HISS.", "lab_check": "We found no measured barrier or rate that is known to be this defect's, so these values are unchecked. Models of films' anneals and transistors' drift that were built on like calculations have missed their tests against measurements.", "cell": {"atoms": "In36 Ga18 Zn18 O99", "side_Å": 13.19, "film's_density_g/cm³": 6.1}, "site": "cell 5, site 77 (In2Zn2), an O that was chosen at random, apart from its cell's others", "charges": [{"charge": "+1", "start": {"vacant_O_site_in_the_perfect_film": {"its_metals_(and_how_many_O_each_has)": "Zn at 1.99 Å (5 O), Zn at 2.02 Å (4 O), In at 2.15 Å (6 O), In at 2.17 Å (6 O)", "Bader_charge_e": -1.3, "electron's_potential_energy_over_the_mean_at_O_eV": -0.05}, "hydrogen_is": "H on metal", "hydrogen": [{"nearest_O_Å": 2.813, "its_metals": "Zn at 1.93 Å (4 O), In at 2.12 Å (5 O), In at 2.19 Å (5 O)", "Bader_charge_e": -0.52}]}, "search": "36 relaxations at neighbouring places, 22 NEBs and 26 saddles", "hops": [{"hop": "from H on metal to a hydroxyl", "saddles_on_the_way": 1, "H_moves_Å": [3.01], "film's_change": {"furthest_move": "O by 0.62 Å", "move_over_0.5_Å": "1 O", "bonds_broken": "1 In–O", "bonds_made": "1 In–O"}, "saddle": {"its_unstable_mode_moves_most": "H", "hydrogen": [{"nearest_O_Å": 1.436, "next_O_Å": 2.87, "between_those_O_Å": 3.8, "nearest_O's_metals": "Zn at 1.93 Å (4 O), Ga at 1.93 Å (4 O), In at 2.23 Å (6 O)", "its_metals": "In at 2.13 Å (4 O), Zn at 2.16 Å (4 O)", "Bader_charge_e": 0.0}], "atoms_within_3.5_Å_of_the_moving_H_xyz": "H 0.00 0.00 0.00; O 1.14 -0.87 0.12; In -1.92 0.93 -0.06; Zn 1.48 0.42 1.51; O -2.55 -0.80 1.04; Zn -1.75 -2.28 -0.07; O -1.62 -1.41 -1.98; Zn 0.31 2.35 -1.80; O 0.09 -0.46 2.97; In 2.80 -0.39 -1.27; Ga 1.40 -2.71 0.66; In 0.08 -0.47 -3.09; O 1.54 1.10 -2.52; O -1.58 2.26 -1.76; O 3.03 1.18 0.39; O -0.30 -3.35 0.59; Zn -1.90 -0.30 2.85", "imaginary_wavenumber_cm⁻¹": 1366}, "end": {"hydrogen_is": "a hydroxyl", "hydrogen": [{"nearest_O_Å": 0.971, "next_O_Å": 2.47, "between_those_O_Å": 2.76, "nearest_O's_metals": "Ga at 1.96 Å (4 O), Zn at 2.05 Å (4 O), In at 2.27 Å (6 O)", "Bader_charge_e": 0.57}], "trapped_electrons": {"of_the_highest_filled_level": "In with 4 O has 15% (and gains 0.58 e), Zn with 4 O has 14% (and gains 0.36 e), In with 5 O has 6% (and gains 0.25 e)", "closest_of_those_metals": "Zn–In at 2.86 Å, against 3.05 in the perfect film"}}, "end_over_the_start_eV": {"r²SCAN": 0.23, "HSE06": 0.18, "DD-PBE0": 0.2, "HISS": 0.39, "HSE06, relaxed": 0.17}, "barrier_eV": {"r²SCAN": 1.55, "HSE06": 1.64, "DD-PBE0": 1.68, "HISS": 1.94, "HSE06, relaxed": 1.64}, "barrier's_range_across_methods": {"eV": 0.39, "percent_of_their_mean": 23}, "zero-point_change_eV": -0.07, "rates": {"100 °C": {"prefactor_THz": 380.0, "log10_of_the_rate_per_second": {"r²SCAN": -6.3, "HSE06": -7.5, "DD-PBE0": -8.1, "HISS": -11.6, "HSE06, relaxed": -7.5}, "range_in_decades": 5.2, "H's_rate_over_D's": 4.3}, "250 °C": {"prefactor_THz": 110.0, "log10_of_the_rate_per_second": {"r²SCAN": -0.9, "HSE06": -1.7, "DD-PBE0": -2.1, "HISS": -4.6, "HSE06, relaxed": -1.7}, "range_in_decades": 3.7, "H's_rate_over_D's": 2.1}, "400 °C": {"prefactor_THz": 70.0, "log10_of_the_rate_per_second": {"r²SCAN": 2.3, "HSE06": 1.6, "DD-PBE0": 1.3, "HISS": -0.6, "HSE06, relaxed": 1.6}, "range_in_decades": 2.9, "H's_rate_over_D's": 1.7}}}, {"hop": "from H on metal to a hydroxyl", "saddles_on_the_way": 1, "H_moves_Å": [2.94], "film's_change": {"furthest_move": "Zn by 0.97 Å", "move_over_0.5_Å": "1 Zn", "bonds_broken": "1 Zn–O"}, "saddle": {"its_unstable_mode_moves_most": "H", "hydrogen": [{"nearest_O_Å": 1.495, "its_metals": "Zn at 1.75 Å (4 O), Zn at 2.08 Å (3 O)", "Bader_charge_e": -0.17}], "atoms_within_3.5_Å_of_the_moving_H_xyz": "H 0.00 0.00 0.00; O 1.46 -0.16 -0.26; Zn -0.05 -1.33 1.14; Zn -0.43 0.66 -1.93; In -1.09 1.30 1.80; O 0.65 0.11 2.58; In 1.96 1.83 0.00; O 0.50 -2.68 -0.06; O 0.37 2.29 -1.53; O 0.61 -0.56 -2.95; In 1.88 -1.99 -1.49; O 0.51 2.85 1.17; In -2.99 -0.79 -0.58; O -2.37 0.62 -2.01; O -2.20 2.58 0.44", "imaginary_wavenumber_cm⁻¹": 1316}, "end": {"hydrogen_is": "a hydroxyl", "hydrogen": [{"nearest_O_Å": 0.974, "next_O_Å": 2.17, "between_those_O_Å": 2.99, "nearest_O's_metals": "In at 2.18 Å (5 O), Zn at 2.35 Å (4 O), In at 2.38 Å (6 O)", "Bader_charge_e": 0.57}], "trapped_electrons": {"of_the_highest_filled_level": "Zn with 3 O has 20% (and gains 0.63 e), In with 5 O has 11% (and gains 0.38 e), In with 5 O has 6% (and gains 0.22 e)", "closest_of_those_metals": "Zn–In at 2.76 Å, against 3.71 in the perfect film"}}, "end_over_the_start_eV": {"r²SCAN": -0.26, "HSE06": -0.35, "DD-PBE0": -0.33, "HISS": -0.25, "HSE06, relaxed": -0.35}, "barrier_eV": {"r²SCAN": 1.67, "HSE06": 1.7, "DD-PBE0": 1.74, "HISS": 1.91, "HSE06, relaxed": 1.68}, "barrier's_range_across_methods": {"eV": 0.24, "percent_of_their_mean": 14}, "zero-point_change_eV": -0.03, "rates": {"100 °C": {"prefactor_THz": 1200.0, "log10_of_the_rate_per_second": {"r²SCAN": -7.5, "HSE06": -7.9, "DD-PBE0": -8.4, "HISS": -10.8, "HSE06, relaxed": -7.5}, "range_in_decades": 3.3, "H's_rate_over_D's": 3.3}, "250 °C": {"prefactor_THz": 540.0, "log10_of_the_rate_per_second": {"r²SCAN": -1.3, "HSE06": -1.7, "DD-PBE0": -2.0, "HISS": -3.7, "HSE06, relaxed": -1.4}, "range_in_decades": 2.3, "H's_rate_over_D's": 1.9}, "400 °C": {"prefactor_THz": 430.0, "log10_of_the_rate_per_second": {"r²SCAN": 2.1, "HSE06": 1.9, "DD-PBE0": 1.6, "HISS": 0.3, "HSE06, relaxed": 2.1}, "range_in_decades": 1.8, "H's_rate_over_D's": 1.6}}}, {"hop": "from H on metal to a hydroxyl", "saddles_on_the_way": 1, "H_moves_Å": [2.65], "film's_change": {"furthest_move": "Zn by 0.67 Å", "move_over_0.5_Å": "2 Zn", "bonds_broken": "1 Zn–O"}, "saddle": {"its_unstable_mode_moves_most": "H", "hydrogen": [{"nearest_O_Å": 1.529, "its_metals": "Zn at 1.73 Å (3 O), In at 2.44 Å (5 O)", "Bader_charge_e": -0.1}], "atoms_within_3.5_Å_of_the_moving_H_xyz": "H 0.00 0.00 0.00; O 0.13 -0.92 1.22; Zn 1.59 0.18 -0.65; Zn -1.88 -0.71 1.19; In -0.02 2.40 0.42; O 1.84 1.33 1.10; O -1.56 1.34 1.48; Ga 1.22 0.11 2.38; In -1.86 0.33 -1.93; O -2.30 -1.28 -0.68; O 1.66 -1.48 -1.59", "imaginary_wavenumber_cm⁻¹": 1324}, "end": {"hydrogen_is": "a hydroxyl", "hydrogen": [{"nearest_O_Å": 0.973, "next_O_Å": 2.28, "between_those_O_Å": 3.21, "nearest_O's_metals": "Ga at 1.96 Å (4 O), Zn at 2.13 Å (5 O), In at 2.33 Å (6 O)", "Bader_charge_e": 0.57}], "trapped_electrons": {"of_the_highest_filled_level": "Zn with 3 O has 16% (and gains 0.58 e), Zn with 3 O has 11% (and gains 0.27 e), In with 5 O has 9% (and gains 0.30 e)", "closest_of_those_metals": "Zn–Zn at 2.66 Å, against 3.38 in the perfect film"}}, "end_over_the_start_eV": {"r²SCAN": 0.03, "HSE06": -0.07, "DD-PBE0": -0.06, "HISS": 0.01, "HSE06, relaxed": -0.07}, "barrier_eV": {"r²SCAN": 1.67, "HSE06": 1.76, "DD-PBE0": 1.8, "HISS": 2.01, "HSE06, relaxed": 1.75}, "barrier's_range_across_methods": {"eV": 0.34, "percent_of_their_mean": 19}, "zero-point_change_eV": -0.03, "rates": {"100 °C": {"prefactor_THz": 240.0, "log10_of_the_rate_per_second": {"r²SCAN": -8.2, "HSE06": -9.4, "DD-PBE0": -9.9, "HISS": -12.7, "HSE06, relaxed": -9.3}, "range_in_decades": 4.5, "H's_rate_over_D's": 3.2}, "250 °C": {"prefactor_THz": 97.0, "log10_of_the_rate_per_second": {"r²SCAN": -2.1, "HSE06": -3.0, "DD-PBE0": -3.3, "HISS": -5.3, "HSE06, relaxed": -2.9}, "range_in_decades": 3.2, "H's_rate_over_D's": 1.9}, "400 °C": {"prefactor_THz": 75.0, "log10_of_the_rate_per_second": {"r²SCAN": 1.4, "HSE06": 0.7, "DD-PBE0": 0.4, "HISS": -1.1, "HSE06, relaxed": 0.8}, "range_in_decades": 2.5, "H's_rate_over_D's": 1.6}}}]}], "note_on_the_runs": "A run of rough relaxations has up to four, with the time of all and the steps of the longest.", "run_times": ["rough r²SCAN relaxations of a search, in our DFT code, 9 runs (171 atoms): 395 to 631 s each on 8 vCPUs (AMD EPYC).", "rough r²SCAN bands, with their saddles and descents, in our DFT code, 22 runs (171 atoms): 114 to 2,837 s each on 8 vCPUs (AMD EPYC).", "r²SCAN saddle search and single point, in our DFT code, 3 runs (171 atoms): 299 to 318 s each on 8 vCPUs (AMD EPYC).", "single points in HSE06, DD-PBE0, HISS, with the search for lower states, in our DFT code, 6 runs (171 atoms): 40 to 65 s each on one H200.", "HSE06 saddle search and single point, in our DFT code, 3 runs (171 atoms): 29 to 42 s each on one H200.", "r²SCAN relaxation and single point, in our DFT code, 3 runs (171 atoms): 251 to 331 s each on 8 vCPUs (AMD EPYC, Intel Xeon).", "HSE06 relaxation and single point, in our DFT code, 2 runs (171 atoms): 23 to 26 s each on one H200.", "the whole cell's rough r²SCAN force constants, by finite differences, in our DFT code, 4 runs (171 atoms): 180 to 200 s each on one H200.", "HSE06 relaxation and single point, in our DFT code (171 atoms): 26 s on one H100."]}